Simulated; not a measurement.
{"formula": "La6MgTe8", "space_group": "Fm-3m", "property": "orbital make-up of the electronic states", "method": {"name": "r²SCAN+rVV10, with Löwdin's projections of the states", "program": "our DFT code", "known_error": "In our tests on 61 crystals, our DFT code and VASP agreed within 0.05 eV on a centre and 1 point on a share nine times in ten, but another choice of orbitals often changes a share by 10 to 60% of itself, and typically moves a centre by 0.1 eV, or by 0.3 for an early metal's d and 0.7 for a metal's p."}, "notes": ["Our DFT code projects the states on free atoms' orbitals, made orthogonal by Löwdin's method, and our own script averages over energy, so counts and shares are approximate.", "A shell's centre is the mean energy of the middle 80% of its filled states, over all its element's atoms, and its marks are the means around their 10% and 90% points. Its count includes its share of the bonds, so a formally empty shell has one too.", "Energies are from the Fermi level, and states are counted down to −12 eV, or −17 for La 5d, Te 5s and Te 5p. A shell may have gaps between its marks, so its centre is a mean and needn't be a level. Weight in a distant band can pull a mark far out, and the centre too.", "Densities of states are of both spins, and are converged to about 5%, except beside narrow peaks and in dips. Those at the Fermi level are averaged over about 0.1 eV, so beside a steep edge they take in its tail.", "The rest of the states lies in shells that aren't named, such as most elements' outer s, or in no orbital, as between the atoms. Most metals' empty p shells aren't projected on, so their neighbours' counts and shares take in part of that weight.", "The d shell of La is wide enough to take in part of the neighbours' states, so its weight in the filled states and at the Fermi level can be too high.", "The f shell of La is empty in the free atom, so its count is mixed in from other states, and its weight in the filled states and at the Fermi level depends much on the projection.", "These states are calculated without spin–orbit coupling, which would split Te 5p."], "structure": {"cell": {"a": 12.846}, "sites": [["Mg", "4a", 0, 0, 0], ["La", "24d", 0, 0.25, 0.25], ["Te", "8c", 0.25, 0.25, 0.25], ["Te", "24e", 0.2392, 0, 0]], "relaxed_in": "r²SCAN+rVV10", "starting_structure": "a guess, made by putting other elements into a known structure and scaling its cell"}, "values": {"filled_shells": {"La 5d": {"electrons_per_atom": 2.1, "centre_eV": null, "lower_mark_eV": null, "upper_mark_eV": -0.3}, "La 4f": {"electrons_per_atom": 0.2, "centre_eV": -2.36, "lower_mark_eV": -4.4, "upper_mark_eV": -0.2}, "Te 5s": {"electrons_per_atom": 1.6, "centre_eV": -11.87, "lower_mark_eV": -12.3, "upper_mark_eV": -11.5}, "Te 5p": {"electrons_per_atom": 4.5, "centre_eV": -3.56, "lower_mark_eV": -4.7, "upper_mark_eV": -2.5}}, "states_at_the_fermi_level_per_eV_per_atom": 0.34, "mean_states_per_eV_per_atom_in_ranges_from_the_fermi_level": {"−1.5 to 0 eV": 0.18, "−0.3 to 0 eV": 0.32, "0 to 0.3 eV": 0.37, "0 to 1.5 eV": 2.51}, "shares_at_the_fermi_level_percent": {"La 5d": 72, "La 4f": 15, "Te 5p": 6, "the rest": 6}, "states_at_the_fermi_level_per_eV_per_atom_of_its_element": {"La 5d": 0.62, "La 4f": 0.13, "Te 5s": 0.002, "Te 5p": 0.04}}, "ground_state": {"method": "r²SCAN+rVV10", "program": "our DFT code", "energy_above_hull_meV_per_atom": 30, "magnetic_order": "none"}, "notes_on_the_results": {"notes": ["Part of La 5d lies far down, among the s bands, which pull its lower mark down to −8.9 eV, and can pull its centre too, which comes out at −3.26 eV, so neither is given as a value.", "Within 1.5 eV of the Fermi level the density of states, per eV and atom and averaged over about 0.1 eV, is highest (13.19) at the upper end of that range. Unaveraged, it is under 0.002, as in a gap or a very light band, from about −2.02 to −1.07 eV."]}, "run_times": {"this_property": ["Our DFT code, r²SCAN+rVV10 single point with density of states (15 atoms, 5×5×5 k-mesh, 9×9×9 k-mesh for the density of states): 22 s on 16 vCPUs (AMD EPYC)."]}}